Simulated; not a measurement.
{"series": "On MnCl₂(10-14), one Mn atom takes one NMe₃ after another", "what_changes": "their number", "about": "These values are gathered from the members' own records, and the series may have further members that aren't given here. A pair of members is compared in the methods that have both. The methods disagree on it if two put it in opposite orders, each by more than any stated margin, and it's otherwise too close to tell if one is within that margin. Signs are counted likewise. A percentage is null where the mean size is within the margin. Agreement between methods doesn't show that they're right.", "quantities": [{"quantity": "the energy to take up the last ligand, in eV", "methods_and_checks": ["A model of a step in thermal atomic layer etching. Materials and reagents are varied systematically, so this pair needn't be a known or workable etch. Each value is the energy of its equation's right side less the left, so a large positive one is a very unfavourable step. What isn't in square brackets is a gas. Each gas is the one written molecule, though some would condense or form dimers, as those of Al and Ga do strongly. Plane-wave PAW DFT, with no zero-point terms. Learned potentials proposed the structures, r²SCAN+rVV10 converged them, and any other method is a single point on those. RPBE has no dispersion term, so can put a state that dispersion binds, as it does a large adsorbed molecule, far too high. This sort of step hasn't been checked against measurements on surfaces. With two or more ligands on the atom, one search alone can miss a far lower form. "], "members": [{"member": "1", "note": "[surface] + NMe₃ → [Mn with 1 NMe₃]. NMe₃ is trimethylamine.", "r²SCAN+rVV10": -1.15, "HSE06-D3(BJ)": -1.12, "rev-vdW-DF2": -1.04, "RPBE": -0.31, "ωB97M-V": -1.23}, {"member": "2", "note": "[Mn with 1 NMe₃] + NMe₃ → [Mn with 2 NMe₃]. With 2 NMe₃, 1 of the surface's own Cl has gone to a new site, and that state's energy includes this, on which the methods can differ much. NMe₃ is trimethylamine. By a learned potential, the surface with 2 NMe₃ on its Mn atom is metastable by about 0.7 eV.", "r²SCAN+rVV10": -0.38, "HSE06-D3(BJ)": -0.33, "rev-vdW-DF2": -0.37, "RPBE": 0.47, "ωB97M-V": -0.4}], "agreement": {"margin": 0.03, "all methods but RPBE": {"on_each_member's_sign": {"agree": 2, "disagree": 0}, "on_each_pair's_order": {"agree": 1, "disagree": 0}}, "all methods": {"on_each_member's_sign": {"agree": 1, "disagree": 1}, "on_each_pair's_order": {"agree": 1, "disagree": 0}}, "HSE06-D3(BJ) against r²SCAN+rVV10": {"on_each_member's_sign": {"agree": 2, "disagree": 0}, "on_each_pair's_order": {"agree": 1, "disagree": 0}, "mean_difference": 0.04, "mean_absolute_difference_as_percent_of_the_mean_size": 5.2, "mean_absolute_difference_in_changes_between_members_as_percent_of_their_mean_size": 2.6}, "rev-vdW-DF2 against r²SCAN+rVV10": {"on_each_member's_sign": {"agree": 2, "disagree": 0}, "on_each_pair's_order": {"agree": 1, "disagree": 0}, "mean_difference": 0.06, "mean_absolute_difference_as_percent_of_the_mean_size": 7.8, "mean_absolute_difference_in_changes_between_members_as_percent_of_their_mean_size": 13.0}, "ωB97M-V against r²SCAN+rVV10": {"on_each_member's_sign": {"agree": 2, "disagree": 0}, "on_each_pair's_order": {"agree": 1, "disagree": 0}, "mean_difference": -0.05, "mean_absolute_difference_as_percent_of_the_mean_size": 6.5, "mean_absolute_difference_in_changes_between_members_as_percent_of_their_mean_size": 7.8}, "RPBE against r²SCAN+rVV10": {"on_each_member's_sign": {"agree": 1, "disagree": 1}, "on_each_pair's_order": {"agree": 1, "disagree": 0}, "mean_difference": 0.845, "mean_absolute_difference_as_percent_of_the_mean_size": 110.5, "mean_absolute_difference_in_changes_between_members_as_percent_of_their_mean_size": 1.3}}}, {"quantity": "the energy for the atom to leave with its ligands, in eV", "methods_and_checks": ["A model of a step in thermal atomic layer etching. Materials and reagents are varied systematically, so this pair needn't be a known or workable etch. Each value is the energy of its equation's right side less the left, so a large positive one is a very unfavourable step. What isn't in square brackets is a gas. Each gas is the one written molecule, though some would condense or form dimers, as those of Al and Ga do strongly. Plane-wave PAW DFT, with no zero-point terms. Learned potentials proposed the structures, r²SCAN+rVV10 converged them, and any other method is a single point on those. RPBE has no dispersion term, so can put a state that dispersion binds, as it does a large adsorbed molecule, far too high. This sort of step hasn't been checked against measurements on surfaces. With two or more ligands on the atom, one search alone can miss a far lower form. "], "members": [{"member": "1", "note": "[Mn with 1 NMe₃] → [vacancy] + MnCl₂(NMe₃).", "r²SCAN+rVV10": 2.75, "HSE06-D3(BJ)": 2.96, "rev-vdW-DF2": 2.26, "RPBE": 0.67, "ωB97M-V": 3.06}, {"member": "2", "note": "[Mn with 2 NMe₃] → [vacancy] + MnCl₂(NMe₃)₂. With 2 NMe₃, 1 of the surface's own Cl has gone to a new site, and that state's energy includes this, on which the methods can differ much. By a learned potential, the surface with 2 NMe₃ on its Mn atom is metastable by about 0.7 eV.", "r²SCAN+rVV10": 2.01, "HSE06-D3(BJ)": 2.21, "rev-vdW-DF2": 1.64, "RPBE": -0.28, "ωB97M-V": 2.3}], "agreement": {"margin": 0.03, "all methods but RPBE": {"on_each_member's_sign": {"agree": 2, "disagree": 0}, "on_each_pair's_order": {"agree": 1, "disagree": 0}}, "all methods": {"on_each_member's_sign": {"agree": 1, "disagree": 1}, "on_each_pair's_order": {"agree": 1, "disagree": 0}}, "HSE06-D3(BJ) against r²SCAN+rVV10": {"on_each_member's_sign": {"agree": 2, "disagree": 0}, "on_each_pair's_order": {"agree": 1, "disagree": 0}, "mean_difference": 0.205, "mean_absolute_difference_as_percent_of_the_mean_size": 8.6, "mean_absolute_difference_in_changes_between_members_as_percent_of_their_mean_size": 1.4}, "rev-vdW-DF2 against r²SCAN+rVV10": {"on_each_member's_sign": {"agree": 2, "disagree": 0}, "on_each_pair's_order": {"agree": 1, "disagree": 0}, "mean_difference": -0.43, "mean_absolute_difference_as_percent_of_the_mean_size": 18.1, "mean_absolute_difference_in_changes_between_members_as_percent_of_their_mean_size": 16.2}, "ωB97M-V against r²SCAN+rVV10": {"on_each_member's_sign": {"agree": 2, "disagree": 0}, "on_each_pair's_order": {"agree": 1, "disagree": 0}, "mean_difference": 0.3, "mean_absolute_difference_as_percent_of_the_mean_size": 12.6, "mean_absolute_difference_in_changes_between_members_as_percent_of_their_mean_size": 2.7}, "RPBE against r²SCAN+rVV10": {"on_each_member's_sign": {"agree": 1, "disagree": 1}, "on_each_pair's_order": {"agree": 1, "disagree": 0}, "mean_difference": -2.19, "mean_absolute_difference_as_percent_of_the_mean_size": 91.8, "mean_absolute_difference_in_changes_between_members_as_percent_of_their_mean_size": 28.4}}}, {"quantity": "the energy of the whole removal from this site, in eV", "methods_and_checks": ["A model of a step in thermal atomic layer etching. Materials and reagents are varied systematically, so this pair needn't be a known or workable etch. Each value is the energy of its equation's right side less the left, so a large positive one is a very unfavourable step. What isn't in square brackets is a gas. Each gas is the one written molecule, though some would condense or form dimers, as those of Al and Ga do strongly. Plane-wave PAW DFT, with no zero-point terms. Learned potentials proposed the structures, r²SCAN+rVV10 converged them, and any other method is a single point on those. RPBE has no dispersion term, so can put a state that dispersion binds, as it does a large adsorbed molecule, far too high. This sort of step hasn't been checked against measurements on surfaces. With two or more ligands on the atom, one search alone can miss a far lower form. "], "members": [{"member": "1", "note": "[surface] + NMe₃ → [vacancy] + MnCl₂(NMe₃).", "r²SCAN+rVV10": 1.6, "HSE06-D3(BJ)": 1.84, "rev-vdW-DF2": 1.23, "RPBE": 0.36, "ωB97M-V": 1.84}, {"member": "2", "note": "[surface] + 2 NMe₃ → [vacancy] + MnCl₂(NMe₃)₂.", "r²SCAN+rVV10": 0.48, "HSE06-D3(BJ)": 0.76, "rev-vdW-DF2": 0.23, "RPBE": -0.12, "ωB97M-V": 0.67}], "agreement": {"margin": 0.03, "all methods but RPBE": {"on_each_member's_sign": {"agree": 2, "disagree": 0}, "on_each_pair's_order": {"agree": 1, "disagree": 0}}, "all methods": {"on_each_member's_sign": {"agree": 1, "disagree": 1}, "on_each_pair's_order": {"agree": 1, "disagree": 0}}, "HSE06-D3(BJ) against r²SCAN+rVV10": {"on_each_member's_sign": {"agree": 2, "disagree": 0}, "on_each_pair's_order": {"agree": 1, "disagree": 0}, "mean_difference": 0.26, "mean_absolute_difference_as_percent_of_the_mean_size": 25.0, "mean_absolute_difference_in_changes_between_members_as_percent_of_their_mean_size": 3.6}, "rev-vdW-DF2 against r²SCAN+rVV10": {"on_each_member's_sign": {"agree": 2, "disagree": 0}, "on_each_pair's_order": {"agree": 1, "disagree": 0}, "mean_difference": -0.31, "mean_absolute_difference_as_percent_of_the_mean_size": 29.8, "mean_absolute_difference_in_changes_between_members_as_percent_of_their_mean_size": 10.7}, "ωB97M-V against r²SCAN+rVV10": {"on_each_member's_sign": {"agree": 2, "disagree": 0}, "on_each_pair's_order": {"agree": 1, "disagree": 0}, "mean_difference": 0.215, "mean_absolute_difference_as_percent_of_the_mean_size": 20.7, "mean_absolute_difference_in_changes_between_members_as_percent_of_their_mean_size": 4.5}, "RPBE against r²SCAN+rVV10": {"on_each_member's_sign": {"agree": 1, "disagree": 1}, "on_each_pair's_order": {"agree": 1, "disagree": 0}, "mean_difference": -0.92, "mean_absolute_difference_as_percent_of_the_mean_size": 88.5, "mean_absolute_difference_in_changes_between_members_as_percent_of_their_mean_size": 57.1}}}, {"quantity": "the energy of the whole removal from the bulk crystal, in eV", "methods_and_checks": ["A model of a step in thermal atomic layer etching. Materials and reagents are varied systematically, so this pair needn't be a known or workable etch. Each value is the energy of its equation's right side less the left, so a large positive one is a very unfavourable step. What isn't in square brackets is a gas. Each gas is the one written molecule, though some would condense or form dimers, as those of Al and Ga do strongly. Plane-wave PAW DFT, with no zero-point terms. Learned potentials proposed the structures, r²SCAN+rVV10 converged them, and any other method is a single point on those. RPBE has no dispersion term, so can put a state that dispersion binds, as it does a large adsorbed molecule, far too high. This sort of step hasn't been checked against measurements on surfaces. With two or more ligands on the atom, one search alone can miss a far lower form. "], "members": [{"member": "1", "note": "[Mn's share of the crystal] + NMe₃ → MnCl₂(NMe₃).", "r²SCAN+rVV10": 1.08, "HSE06-D3(BJ)": 1.24, "rev-vdW-DF2": 0.82, "RPBE": 0.16, "ωB97M-V": 1.22}, {"member": "2", "note": "[Mn's share of the crystal] + 2 NMe₃ → MnCl₂(NMe₃)₂.", "r²SCAN+rVV10": -0.04, "HSE06-D3(BJ)": 0.16, "rev-vdW-DF2": -0.18, "RPBE": -0.33, "ωB97M-V": 0.05}], "agreement": {"margin": 0.03, "all methods but RPBE": {"on_each_member's_sign": {"agree": 1, "disagree": 1}, "on_each_pair's_order": {"agree": 1, "disagree": 0}}, "all methods": {"on_each_member's_sign": {"agree": 1, "disagree": 1}, "on_each_pair's_order": {"agree": 1, "disagree": 0}}, "HSE06-D3(BJ) against r²SCAN+rVV10": {"on_each_member's_sign": {"agree": 1, "disagree": 1}, "on_each_pair's_order": {"agree": 1, "disagree": 0}, "mean_difference": 0.18, "mean_absolute_difference_as_percent_of_the_mean_size": 32.1, "mean_absolute_difference_in_changes_between_members_as_percent_of_their_mean_size": 3.6}, "rev-vdW-DF2 against r²SCAN+rVV10": {"on_each_member's_sign": {"agree": 2, "disagree": 0}, "on_each_pair's_order": {"agree": 1, "disagree": 0}, "mean_difference": -0.2, "mean_absolute_difference_as_percent_of_the_mean_size": 35.7, "mean_absolute_difference_in_changes_between_members_as_percent_of_their_mean_size": 10.7}, "ωB97M-V against r²SCAN+rVV10": {"on_each_member's_sign": {"agree": 1, "disagree": 1}, "on_each_pair's_order": {"agree": 1, "disagree": 0}, "mean_difference": 0.115, "mean_absolute_difference_as_percent_of_the_mean_size": 20.5, "mean_absolute_difference_in_changes_between_members_as_percent_of_their_mean_size": 4.5}, "RPBE against r²SCAN+rVV10": {"on_each_member's_sign": {"agree": 2, "disagree": 0}, "on_each_pair's_order": {"agree": 1, "disagree": 0}, "mean_difference": -0.605, "mean_absolute_difference_as_percent_of_the_mean_size": 108.0, "mean_absolute_difference_in_changes_between_members_as_percent_of_their_mean_size": 56.2}}}]}